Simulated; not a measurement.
{"series": "Diffusion of F along the (10-11)[1-210] symmetric tilt boundary of metals", "what_changes": "the host", "about": "These values are gathered from the members' own records, and the series may have further members that aren't given here. A pair of members is compared in the methods that have both. The methods disagree on it if two put it in opposite orders, each by more than any stated margin, and it's otherwise too close to tell if one is within that margin. Signs are counted likewise. A percentage is null where the mean size is within the margin. Agreement between methods doesn't show that they're right.", "quantities": [{"quantity": "activation energy in the easiest direction, in eV", "methods_and_checks": [{"for": ["Co (hcp)"], "about": "Each activation energy counts from the lowest state in its own cell, so a boundary that binds the mover can have a higher one than the crystal and still carry more. H, B, C, N and O were made to travel only as interstitials. This sort missed its lab check, of activation energies in metals. Differences between guests in one metal were off by 0.41 eV, or 148% of their measured size. Differences between metals' self-diffusion were off by 0.50 eV, or 54% of their measured size. Most guests' measurements are of the triple product, which includes segregation, and were compared with the route's top over the guest in the perfect crystal. The median of three of our higher-energy boundaries stood for a polycrystal. Each was taken in its easiest direction, though a real polycrystal needs the harder ones too."}, {"for": ["Ru (hcp)"], "about": "r²SCAN forms and saddles in the DFT code, from a learned potential's search, with the other methods as single points on those structures, scaled to their own lattices. They're at 0 K, with one defect in a small periodic cell. Each activation energy counts from the lowest state in its own cell, so a boundary that binds the mover can have a higher one than the crystal and still carry more. H, B, C, N and O were made to travel only as interstitials. This sort missed its lab check, of activation energies in metals. Differences between guests in one metal were off by 0.41 eV, or 148% of their measured size. Differences between metals' self-diffusion were off by 0.50 eV, or 54% of their measured size. Most guests' measurements are of the triple product, which includes segregation, and were compared with the route's top over the guest in the perfect crystal. The median of three of our higher-energy boundaries stood for a polycrystal. Each was taken in its easiest direction, though a real polycrystal needs the harder ones too."}], "members": [{"member": "Co (hcp)"}, {"member": "Ru (hcp)", "r²SCAN": 1.23, "PBEsol": 1.23, "RPBE": 1.27}]}, {"quantity": "segregation energy of the lowest state, in eV (negative where it's bound)", "methods_and_checks": [{"for": ["Co (hcp)"], "about": "Each activation energy counts from the lowest state in its own cell, so a boundary that binds the mover can have a higher one than the crystal and still carry more. H, B, C, N and O were made to travel only as interstitials. This sort missed its lab check, of activation energies in metals. Differences between guests in one metal were off by 0.41 eV, or 148% of their measured size. Differences between metals' self-diffusion were off by 0.50 eV, or 54% of their measured size. Most guests' measurements are of the triple product, which includes segregation, and were compared with the route's top over the guest in the perfect crystal. The median of three of our higher-energy boundaries stood for a polycrystal. Each was taken in its easiest direction, though a real polycrystal needs the harder ones too."}, {"for": ["Ru (hcp)"], "about": "r²SCAN forms and saddles in the DFT code, from a learned potential's search, with the other methods as single points on those structures, scaled to their own lattices. They're at 0 K, with one defect in a small periodic cell. Each activation energy counts from the lowest state in its own cell, so a boundary that binds the mover can have a higher one than the crystal and still carry more. H, B, C, N and O were made to travel only as interstitials. This sort missed its lab check, of activation energies in metals. Differences between guests in one metal were off by 0.41 eV, or 148% of their measured size. Differences between metals' self-diffusion were off by 0.50 eV, or 54% of their measured size. Most guests' measurements are of the triple product, which includes segregation, and were compared with the route's top over the guest in the perfect crystal. The median of three of our higher-energy boundaries stood for a polycrystal. Each was taken in its easiest direction, though a real polycrystal needs the harder ones too."}], "members": [{"member": "Co (hcp)"}, {"member": "Ru (hcp)", "r²SCAN": -0.73, "PBEsol": -0.73, "RPBE": -0.7}]}, {"quantity": "activation energy in the easiest direction less the perfect crystal's, in eV", "methods_and_checks": [{"for": ["Co (hcp)"], "about": "Each activation energy counts from the lowest state in its own cell, so a boundary that binds the mover can have a higher one than the crystal and still carry more. H, B, C, N and O were made to travel only as interstitials. This sort missed its lab check, of activation energies in metals. Differences between guests in one metal were off by 0.41 eV, or 148% of their measured size. Differences between metals' self-diffusion were off by 0.50 eV, or 54% of their measured size. Most guests' measurements are of the triple product, which includes segregation, and were compared with the route's top over the guest in the perfect crystal. The median of three of our higher-energy boundaries stood for a polycrystal. Each was taken in its easiest direction, though a real polycrystal needs the harder ones too."}, {"for": ["Ru (hcp)"], "about": "r²SCAN forms and saddles in the DFT code, from a learned potential's search, with the other methods as single points on those structures, scaled to their own lattices. They're at 0 K, with one defect in a small periodic cell. Each activation energy counts from the lowest state in its own cell, so a boundary that binds the mover can have a higher one than the crystal and still carry more. H, B, C, N and O were made to travel only as interstitials. This sort missed its lab check, of activation energies in metals. Differences between guests in one metal were off by 0.41 eV, or 148% of their measured size. Differences between metals' self-diffusion were off by 0.50 eV, or 54% of their measured size. Most guests' measurements are of the triple product, which includes segregation, and were compared with the route's top over the guest in the perfect crystal. The median of three of our higher-energy boundaries stood for a polycrystal. Each was taken in its easiest direction, though a real polycrystal needs the harder ones too."}], "members": [{"member": "Co (hcp)"}, {"member": "Ru (hcp)", "r²SCAN": -0.71, "PBEsol": -0.7, "RPBE": -0.68}]}, {"quantity": "activation energy of that mover's dilute flux in the easiest direction less the perfect crystal's, in eV (with the segregation energy counted)", "methods_and_checks": [{"for": ["Co (hcp)"], "about": "Each activation energy counts from the lowest state in its own cell, so a boundary that binds the mover can have a higher one than the crystal and still carry more. H, B, C, N and O were made to travel only as interstitials. This sort missed its lab check, of activation energies in metals. Differences between guests in one metal were off by 0.41 eV, or 148% of their measured size. Differences between metals' self-diffusion were off by 0.50 eV, or 54% of their measured size. Most guests' measurements are of the triple product, which includes segregation, and were compared with the route's top over the guest in the perfect crystal. The median of three of our higher-energy boundaries stood for a polycrystal. Each was taken in its easiest direction, though a real polycrystal needs the harder ones too."}, {"for": ["Ru (hcp)"], "about": "r²SCAN forms and saddles in the DFT code, from a learned potential's search, with the other methods as single points on those structures, scaled to their own lattices. They're at 0 K, with one defect in a small periodic cell. Each activation energy counts from the lowest state in its own cell, so a boundary that binds the mover can have a higher one than the crystal and still carry more. H, B, C, N and O were made to travel only as interstitials. This sort missed its lab check, of activation energies in metals. Differences between guests in one metal were off by 0.41 eV, or 148% of their measured size. Differences between metals' self-diffusion were off by 0.50 eV, or 54% of their measured size. Most guests' measurements are of the triple product, which includes segregation, and were compared with the route's top over the guest in the perfect crystal. The median of three of our higher-energy boundaries stood for a polycrystal. Each was taken in its easiest direction, though a real polycrystal needs the harder ones too."}], "members": [{"member": "Co (hcp)"}, {"member": "Ru (hcp)", "r²SCAN": -1.44, "PBEsol": -1.42, "RPBE": -1.38}]}]}